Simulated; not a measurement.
{"formula": "CaLa2Se4", "space_group": "P2/m", "property": "lattice thermal conductivity", "of": {"temperature_K": 300}, "method": {"name": "the phonons' Boltzmann equation with three-phonon, four-phonon and isotope scattering, and wave-like tunnelling between branches, on forces from r²SCAN+rVV10", "program": "The DFT code, phono3py 4.13 and FourPhonon 1.3, with our own scripts for the force constants", "known_error": "In our test of r²SCAN near 300 K on 44 crystals that are bonded in three dimensions, it lay typically 13% above single crystals' measured values and 50% above polycrystals', and one in ten was off by a factor of 2."}, "notes": ["The crystal is taken as perfectly ordered, and any mixing of its elements on one kind of site, as in a solid solution, would usually lower the conductivity, and greatly if their masses differ widely.", "The conductivity is a mean over directions, for the perfect lattice as it is at 0 K, whether or not that survives to this temperature.", "The force constants were fitted to the forces in 206 randomly displaced supercells, with Born charges found by perturbation theory with r²SCAN.", "The strongest bonds set the cubic forces' share, which says little of a loosely held atom.", "The carriers' medians are weighted by the heat that each mode carries, and that of the free path needn't be the product of the other two. These medians follow whichever modes still carry the heat, so more scattering can raise them.", "The carriers' speed along a direction is only its part that way, and the figures that name no direction are of the mean.", "Branches are counted from the lowest at each wavevector.", "The phonons' mesh has 1,683 wavevectors, and a listed mode's share of the heat is that of all its equivalent wavevectors together. The modes nearest Γ also stand for the longer waves that the mesh misses, so their shares, and those of the lowest frequencies, depend on the mesh.", "Tunnelling between branches is in the conductivity, and is left out of the shares of the heat and of the medians.", "An element's sites are numbered in the order in which the structure lists them.", "Wavevectors q are in the reciprocal axes of the conventional cell.", "The remaining notes are on the crystal's structure and ground state.", "The gap in r²SCAN+rVV10 is typically 20 to 30% too narrow, by our tests."], "caution": "The crystal's structure or ground state is in some doubt; see the notes after the results.", "structure": {"cell": {"a": 7.447, "b": 4.351, "c": 7.155, "beta": 108.93}, "sites": [["Ca", "1a", 0, 0, 0], ["La", "1f", 0, 0.5, 0.5], ["La", "1g", 0.5, 0, 0.5], ["Se", "2m", 0.24, 0, 0.7409], ["Se", "2n", 0.2513, 0.5, 0.2452]], "relaxed_in": "r²SCAN+rVV10", "starting_structure": "a guess, made by putting other elements into a structure that a learned potential had relaxed, and scaling its cell"}, "values": {"conductivity_W_per_m_K": 2.9, "conductivity_by_axis_W_per_m_K": {"a": 3.0, "b": 3.9, "c": 2.2}, "principal_conductivities_W_per_m_K": [1.8, 3.1, 3.9], "isotopically_pure_conductivity_W_per_m_K": 3.0, "conductivity_in_100_nm_grains_W_per_m_K": 2.1, "conductivity_by_axis_within_one_100_nm_grain_W_per_m_K": {"a": 2.0, "b": 2.9, "c": 1.6}, "frequency_below_which_heat_is_carried_in_100_nm_grains_cm-1": {"50%": 55, "90%": 130}, "percent_of_heat_by_the_lowest_three_branches_in_100_nm_grains": 57, "lattice_thermal_diffusivity_mm2_per_s": 2.3, "isochoric_heat_capacity_MJ_per_m3_K": 1.28, "heat_carriers": {"median_free_path_nm": 23, "median_speed_km_per_s": 1.7, "median_lifetime_ps": 13, "percent_of_heat_capacity_that_carries_half_the_heat": 2.8}, "heat_carriers_along_the_best_direction": {"median_speed_km_per_s": 1.4, "median_lifetime_ps": 12, "percent_of_heat_capacity_that_carries_half_the_heat": 2.4}, "heat_carriers_along_the_worst_direction": {"median_speed_km_per_s": 1.2, "median_lifetime_ps": 14, "percent_of_heat_capacity_that_carries_half_the_heat": 0.97}, "frequency_below_which_heat_is_carried_cm-1": {"50%": 46, "90%": 110}, "percent_of_heat_by_frequency_cm-1": {"0 to 20": 17, "20 to 40": 25, "40 to 60": 23, "60 to 80": 15, "80 to 100": 8, "100 to 120": 3, "120 to 140": 3, "140 to 160": 2, "over 160": 3}, "percent_of_heat_by_branch": {"1": 22, "2": 20, "3": 23, "4": 13, "5": 8, "6": 2, "7 to 21": 11}, "modes_that_carry_the_most_heat": [{"branch": 2, "at": "q = (1/9, 0, −1/11)", "equivalent_wavevectors": 2, "frequency_cm-1": 12, "speed_km_per_s": 2.1, "lifetime_ps": 300, "percent_of_heat": 2.1}, {"branch": 3, "at": "q = (1/9, 0, 0)", "equivalent_wavevectors": 2, "frequency_cm-1": 21, "speed_km_per_s": 4.0, "lifetime_ps": 83, "percent_of_heat": 2.0}, {"branch": 3, "at": "q = (0, 0, 1/11)", "equivalent_wavevectors": 2, "frequency_cm-1": 15, "speed_km_per_s": 3.4, "lifetime_ps": 100, "percent_of_heat": 1.6}, {"branch": 3, "at": "q = (0, 1/17, 0)", "equivalent_wavevectors": 2, "frequency_cm-1": 19, "speed_km_per_s": 4.1, "lifetime_ps": 61, "percent_of_heat": 1.4}, {"branch": 1, "at": "q = (0, 1/17, 1/11)", "equivalent_wavevectors": 4, "frequency_cm-1": 13, "speed_km_per_s": 2.0, "lifetime_ps": 150, "percent_of_heat": 1.4}, {"branch": 1, "at": "q = (1/9, 0, −1/11)", "equivalent_wavevectors": 2, "frequency_cm-1": 11, "speed_km_per_s": 2.0, "lifetime_ps": 200, "percent_of_heat": 1.2}, {"branch": 1, "at": "q = (1/9, 1/17, 0)", "equivalent_wavevectors": 4, "frequency_cm-1": 14, "speed_km_per_s": 2.0, "lifetime_ps": 110, "percent_of_heat": 1.1}, {"branch": 3, "at": "q = (1/9, 1/17, −1/11)", "equivalent_wavevectors": 4, "frequency_cm-1": 30, "speed_km_per_s": 4.0, "lifetime_ps": 24, "percent_of_heat": 1.0}], "heat_capacity_weighted_anharmonic_linewidth_percent_of_frequency": 1.5, "cubic_forces_at_classical_thermal_displacements_percent_of_harmonic": 19, "four_phonon_percent_of_heat_carrying_phonons_scattering": 7, "tunnelling_percent_of_conductivity": 3}, "ground_state": {"method": "r²SCAN+rVV10", "program": "dft", "energy_above_hull_meV_per_atom": 125, "magnetic_order": "none"}, "notes_on_the_results": {"notes": ["The direction of the lowest principal value lies 16° from the normal to a and b.", "The conductivity would be 8% higher without four-phonon scattering, and unchanged in the relaxation-time approximation.", "Our own correction for the longest sound waves, which phono3py's mesh samples poorly, gives 8% of the conductivity.", "The grains' walls are taken to scatter every phonon. The conductivity in grains includes 0.10 W/(m K) of tunnelling, which was calculated again with the walls' scattering added to the modes' widths. The values by axis within one grain include tunnelling.", "Tunnelling isn't calculated again for the mean values without four-phonon scattering and with one isotope of each element, but is held at 0.10 W/(m K).", "By the fitted force constants, the lowest optical mode at Γ is 50 cm⁻¹, with 58% of its kinetic energy on La (29% on La1 and 29% on La2) and 36% on Se (18% on Se1 and 18% on Se2); and the lowest mode of the waves that double the cell, at q = (1/2, 0, 1/2), is 17 cm⁻¹, with 45% of its kinetic energy on La (45% on La2), 42% on Se (31% on Se2 and 11% on Se1) and 13% on Ca. Under 40 cm⁻¹ the fit can be off by tens of cm⁻¹, and can hide a weak instability. A mode can be low because its atoms are heavy, so these shares needn't show which atom is held most loosely.", "A separate calculation of its harmonic spectrum, by frozen waves, found no imaginary mode at its own wavevectors.", "The remaining notes are on the crystal's structure and ground state.", "Another structure of this formula, one built by analogy with a form of SrLa₂Se₄, in space group I-42d, lies 119 meV per atom below the crystal."]}, "run_times": {"this_property": ["Drawing of randomly displaced supercells: 1 s on 4 vCPUs (AMD EPYC).", "r²SCAN+rVV10 single point, 148 runs: from 7 s (28 atoms, 2×2×2 k-mesh) to 38 s (35 atoms, 12 k-points) on 16 vCPUs, summing to 42 min.", "r²SCAN+rVV10 single point, 62 runs: from 18 s (21 atoms, 8 k-points) to 45 s (35 atoms, 4 k-points) on 4 vCPUs, summing to 30 min.", "r²SCAN DFPT permittivity and Born charges with their ground state (7 atoms, 72 k-points, further k-points of its own for the field's response): 23 s on 16 vCPUs (Intel Xeon).", "phono3py and FourPhonon, phonon Boltzmann transport with three-phonon scattering and randomly sampled four-phonon processes, after a fit of force constants to given forces (7 atoms, 1,683 three-phonon q-points): 7.1 min on 16 vCPUs (AMD EPYC).", "Together these used 15 vCPU-hours."]}}